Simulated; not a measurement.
{"series": "Single impacts of an atom at 25 eV on a rearranged form of amorphous Si₃N₄ with NH₂ and NH, along the normal, aimed at point 1 of an evenly scattered sequence", "what_changes": "the projectile", "about": "These values are gathered from the members' own records, and the series may have further members that aren't given here. A pair of members is compared in the methods that have both. The methods disagree on it if two put it in opposite orders, each by more than any stated margin, and it's otherwise too close to tell if one is within that margin. Signs are counted likewise. A percentage is null where the mean size is within the margin. Agreement between methods doesn't show that they're right.", "quantities": [{"quantity": "the share of its energy that the projectile takes away, in %", "methods_and_checks": ["Each value is from one trajectory of a neutral atom into a slab at rest, by Born–Oppenheimer dynamics in VASP in the functional that is named. It hasn't been checked against measurements. The periodic cells are small, which can change what leaves and the damage. Such cells were tested against much larger ones with Ar, on a learned potential. Where either cell lost an atom off its top, both lost as many in about 70%. The counts of broken bonds differed by 28% of their mean. Bonds are judged by distance."], "members": [{"member": "H", "note": "In r²SCAN: The H goes right through the slab, and keeps 21.31 eV (85.3% of its energy). Nothing else leaves within 94 fs. No bond is left broken or new. Its own record lists a doubt."}, {"member": "He", "note": "In r²SCAN: The He is reflected, and keeps 13.65 eV (54.6% of its energy). Nothing else leaves within 116 fs. No bond is left broken or new. Its own record lists a doubt.", "r²SCAN": 54.6}, {"member": "O", "note": "In r²SCAN: The O stays, and once relaxed lies 4.0 Å beneath the host's top, bonded to 1 Si and 1 N (1.45 to 1.83 Å). Nothing leaves within 273 fs. Once relaxed, atoms of the slab that have moved by over 1 Å: none. The furthest move is 0.57 Å. Bonds between its remaining atoms that are broken: 1 Si–N. New ones: none.", "r²SCAN": 0.0}, {"member": "Ne", "note": "In r²SCAN: The Ne is reflected, and keeps 4.02 eV (16.1% of its energy). Nothing else leaves within 257 fs. No bond is left broken or new.", "r²SCAN": 16.1}, {"member": "Cl", "note": "In r²SCAN: The Cl stays, and once relaxed lies 1.3 Å beneath the host's top, 2.25 Å from the nearest H. Nothing leaves within 556 fs. Once relaxed, atoms of the slab that have moved by over 1 Å: 1 H (it began 1.4 Å beneath the host's top). The furthest move is 1.05 Å. Bonds between its remaining atoms that are broken: none. New ones: none.", "r²SCAN": 0.0}, {"member": "Ar", "note": "In r²SCAN: The Ar is reflected, and keeps 3.24 eV (13.0% of its energy). Nothing else leaves within 301 fs. No bond is left broken or new. Its own record lists a doubt.", "r²SCAN": 13.0}]}, {"quantity": "the projectile's greatest depth beneath the host's highest atom, in Å", "methods_and_checks": ["Each value is from one trajectory of a neutral atom into a slab at rest, by Born–Oppenheimer dynamics in VASP in the functional that is named. It hasn't been checked against measurements."], "members": [{"member": "H", "note": "It goes right through the slab. Its own record lists a doubt."}, {"member": "He", "note": "Its own record lists a doubt.", "r²SCAN": 4.57}, {"member": "O", "r²SCAN": 4.83}, {"member": "Ne", "r²SCAN": 4.27}, {"member": "Cl", "r²SCAN": 4.43}, {"member": "Ar", "note": "Its own record lists a doubt.", "r²SCAN": 4.14}]}, {"quantity": "the greatest kinetic energy of any of the slab's atoms, in eV", "methods_and_checks": ["Each value is from one trajectory of a neutral atom into a slab at rest, by Born–Oppenheimer dynamics in VASP in the functional that is named. It hasn't been checked against measurements."], "members": [{"member": "H", "note": "Its own record lists a doubt.", "r²SCAN": 1.75}, {"member": "He", "note": "Its own record lists a doubt.", "r²SCAN": 2.88}, {"member": "O", "r²SCAN": 12.55}, {"member": "Ne", "r²SCAN": 5.15}, {"member": "Cl", "r²SCAN": 3.86}, {"member": "Ar", "note": "Its own record lists a doubt.", "r²SCAN": 5.1}]}, {"quantity": "the potential energy at the step with the greatest force on the projectile, in eV", "methods_and_checks": ["Single points in VASP on structures from one r²SCAN trajectory for each member, counted from the slab at rest and the projectile far away. All the methods share those structures, and what an impact leaves is partly chance, so their agreement doesn't make a jump between members a trend. No such energy has been checked against a measurement."], "members": [{"member": "H", "note": "Its own record lists a doubt.", "r²SCAN": 18.14, "r²SCAN+rVV10": 18.12, "PBEsol": 17.98, "RPBE": 18.35}, {"member": "He", "note": "Its own record lists a doubt.", "r²SCAN": 13.87, "r²SCAN+rVV10": 13.83, "PBEsol": 13.83, "RPBE": 14.48}, {"member": "O", "r²SCAN": 11.46, "r²SCAN+rVV10": 11.35, "PBEsol": 10.74, "RPBE": 12.3}, {"member": "Ne", "r²SCAN": 9.98, "r²SCAN+rVV10": 9.85, "PBEsol": 9.78, "RPBE": 10.84, "HSE06": 10.1}, {"member": "Cl", "r²SCAN": 10.88, "r²SCAN+rVV10": 10.64, "PBEsol": 9.89, "RPBE": 11.54}, {"member": "Ar", "note": "Its own record lists a doubt.", "r²SCAN": 8.36, "r²SCAN+rVV10": 8.14, "PBEsol": 7.72, "RPBE": 9.05, "HSE06": 8.37}], "agreement": {"margin": 0.2, "all methods": {"on_each_member's_sign": {"agree": 6, "disagree": 0}, "on_each_pair's_order": {"agree": 14, "disagree": 0, "too_close_to_tell": 1}}, "r²SCAN+rVV10 against r²SCAN": {"on_each_member's_sign": {"agree": 6, "disagree": 0}, "on_each_pair's_order": {"agree": 15, "disagree": 0}, "mean_difference": -0.127, "mean_absolute_difference_as_percent_of_the_mean_size": 1.0, "mean_absolute_difference_in_changes_between_members_as_percent_of_their_mean_size": 2.7}, "PBEsol against r²SCAN": {"on_each_member's_sign": {"agree": 6, "disagree": 0}, "on_each_pair's_order": {"agree": 14, "disagree": 0, "too_close_to_tell": 1}, "mean_difference": -0.458, "mean_absolute_difference_as_percent_of_the_mean_size": 3.8, "mean_absolute_difference_in_changes_between_members_as_percent_of_their_mean_size": 11.2}, "RPBE against r²SCAN": {"on_each_member's_sign": {"agree": 6, "disagree": 0}, "on_each_pair's_order": {"agree": 15, "disagree": 0}, "mean_difference": 0.645, "mean_absolute_difference_as_percent_of_the_mean_size": 5.3, "mean_absolute_difference_in_changes_between_members_as_percent_of_their_mean_size": 6.5}, "HSE06 against r²SCAN": {"on_each_member's_sign": {"agree": 2, "disagree": 0}, "on_each_pair's_order": {"agree": 1, "disagree": 0}, "mean_difference": 0.065, "mean_absolute_difference_as_percent_of_the_mean_size": 0.7, "mean_absolute_difference_in_changes_between_members_as_percent_of_their_mean_size": 6.8}}}, {"quantity": "the lasting energy of the relaxed slab and of all that left it, in eV", "methods_and_checks": ["Single points in VASP on structures from one r²SCAN trajectory for each member, counted from the slab at rest and the projectile far away. All the methods share those structures, and what an impact leaves is partly chance, so their agreement doesn't make a jump between members a trend. No such energy has been checked against a measurement. The periodic cells are small, which can change what leaves and the damage. Such cells were tested against much larger ones with Ar, on a learned potential. Where either cell lost an atom off its top, both lost as many in about 70%. The counts of broken bonds differed by 28% of their mean. Bonds are judged by distance."], "members": [{"member": "H", "note": "No bond is left broken or new. Its own record lists a doubt."}, {"member": "He", "note": "No bond is left broken or new. Its own record lists a doubt."}, {"member": "O", "r²SCAN": -1.55, "r²SCAN+rVV10": -1.69, "PBEsol": -2.46, "RPBE": -1.38}, {"member": "Ne", "note": "No bond is left broken or new."}, {"member": "Cl", "r²SCAN": -1.19, "r²SCAN+rVV10": -1.35, "PBEsol": -1.49, "RPBE": -0.97}, {"member": "Ar", "note": "No bond is left broken or new. Its own record lists a doubt."}], "agreement": {"margin": 0.3, "all methods": {"on_each_member's_sign": {"agree": 2, "disagree": 0}, "on_each_pair's_order": {"agree": 1, "disagree": 0}}, "r²SCAN+rVV10 against r²SCAN": {"on_each_member's_sign": {"agree": 2, "disagree": 0}, "on_each_pair's_order": {"agree": 1, "disagree": 0}, "mean_difference": -0.15, "mean_absolute_difference_as_percent_of_the_mean_size": 10.9, "mean_absolute_difference_in_changes_between_members_as_percent_of_their_mean_size": 5.6}, "PBEsol against r²SCAN": {"on_each_member's_sign": {"agree": 2, "disagree": 0}, "on_each_pair's_order": {"agree": 1, "disagree": 0}, "mean_difference": -0.605, "mean_absolute_difference_as_percent_of_the_mean_size": 44.2, "mean_absolute_difference_in_changes_between_members_as_percent_of_their_mean_size": 169.4}, "RPBE against r²SCAN": {"on_each_member's_sign": {"agree": 2, "disagree": 0}, "on_each_pair's_order": {"agree": 1, "disagree": 0}, "mean_difference": 0.195, "mean_absolute_difference_as_percent_of_the_mean_size": 14.2, "mean_absolute_difference_in_changes_between_members_as_percent_of_their_mean_size": 13.9}}}]}